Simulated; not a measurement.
{"material": "amorphous Sb₂₄Ge₂₁Si₁₃Te₄₂", "family": "chalcogenide glasses", "design": {"Ge": 21, "As": 0, "Sb": 24, "Si": 13, "Ga": 0, "chalcogens": {"Te": 100}}, "nominal_atomic_percent": {"Sb": 24, "Ge": 21, "Si": 13, "Te": 42.0}, "method": "One small cell of this glass, which a learned potential quenched from the melt. r²SCAN-D3 in the DFT code relaxed the atoms without spin, in a cell whose volume the potential had set, and HSE06 was run on the result. A gap lies between a cell's highest filled and lowest empty levels at Γ. The gap without tail states leaves about four orbitals per hundred atoms out of each band. The formation energy is from the elements' crystals, with no correction. The quench is many orders of magnitude faster than any real melt's, and the glass has no hydrogen or pores, so a deposited film may be denser or lighter. This composition may crystallise or unmix when it is really melted. In tests r²SCAN-D3 lowered the potential's resting cells by 20 to 75 meV/atom, so the potential's structures are approximate.", "check_against_measurements": "None of these values has been checked against measurements.", "atoms_in_the_cell": {"Ge": 17, "Sb": 20, "Si": 11, "Te": 35}, "shows_crystalline_order": false, "formation_energy_ev_per_atom": 0.067, "r2scan_gap_ev": 0.627, "r2scan_gap_without_tail_states_ev": 1.083, "hse06_gap_ev": 0.875, "hse06_gap_without_tail_states_ev": 1.38, "relaxation": {"converged": true, "steps": 19, "energy_change_ev": -1.898, "largest_force_left_ev_per_angstrom": 0.044}, "structure_from_the_learned_potential": {"cubic_cell_side_angstrom": 13.894, "positions_angstrom": {"Ge": [[13.3, 8.97, 2.602], [0.901, 9.256, 13.654], [0.84, 13.362, 6.883], [8.377, 12.453, 11.607], [8.831, 5.957, 2.749], [4.095, 13.627, 10.045], [13.186, 5.556, 0.786], [12.151, 3.848, 5.612], [7.304, 9.163, 13.823], [2.026, 11.451, 7.943], [1.878, 0.931, 5.143], [12.47, 8.053, 12.095], [13.704, 2.164, 4.47], [12.79, 1.655, 0.639], [0.416, 12.85, 2.47], [9.788, 9.612, 10.327], [5.525, 4.778, 7.588]], "Sb": [[7.18, 12.204, 2.434], [9.502, 10.416, 12.927], [2.594, 0.513, 2.537], [10.264, 6.938, 10.744], [2.741, 8.223, 11.568], [8.906, 2.861, 10.57], [13.791, 0.656, 9.184], [12.192, 10.777, 9.994], [11.201, 13.236, 8.791], [10.996, 11.301, 1.388], [1.914, 7.763, 5.639], [4.812, 9.952, 10.513], [8.724, 7.619, 6.764], [6.734, 7.855, 9.964], [4.309, 6.912, 13.624], [1.11, 8.864, 8.153], [9.8, 8.11, 4.105], [3.757, 9.87, 2.943], [7.991, 4.84, 6.569], [12.297, 9.464, 7.416]], "Si": [[10.329, 0.174, 3.353], [6.254, 6.296, 11.973], [3.992, 4.333, 5.787], [7.164, 4.751, 4.086], [13.039, 3.613, 11.602], [9.562, 2.207, 4.102], [4.937, 6.928, 8.345], [5.306, 3.248, 9.467], [12.617, 0.086, 3.803], [5.62, 4.048, 11.704], [5.437, 10.578, 12.954]], "Te": [[4.239, 1.831, 5.801], [2.929, 6.126, 9.66], [8.93, 12.409, 4.652], [12.486, 12.46, 5.851], [7.089, 9.322, 2.563], [10.217, 2.143, 6.516], [0.562, 1.693, 12.387], [0.264, 5.865, 12.071], [12.617, 3.377, 9.147], [13.408, 11.945, 0.102], [4.762, 5.431, 3.626], [8.26, 6.568, 13.484], [4.642, 8.492, 6.404], [6.996, 1.433, 9.005], [1.427, 7.342, 1.756], [0.827, 3.044, 2.153], [12.567, 7.386, 4.67], [4.728, 12.398, 3.872], [7.203, 2.316, 3.304], [11.407, 7.734, 0.708], [3.015, 2.19, 9.55], [9.861, 0.045, 0.896], [8.068, 11.41, 9.214], [10.872, 4.148, 3.126], [11.254, 6.775, 8.045], [4.447, 12.398, 7.645], [3.613, 4.221, 13.263], [1.697, 12.223, 10.484], [7.326, 2.619, 12.856], [1.609, 4.983, 6.238], [11.201, 3.698, 13.322], [3.187, 10.902, 0.327], [6.138, 13.035, 12.845], [1.202, 10.803, 4.046], [10.308, 0.437, 11.358]]}}, "structure_relaxed_by_dft": {"cubic_cell_side_angstrom": 13.894, "positions_angstrom": {"Ge": [[13.053, 9.368, 2.599], [0.337, 9.39, 12.542], [0.763, 13.496, 6.977], [8.464, 12.326, 11.545], [9.006, 5.828, 2.802], [4.258, 13.558, 9.983], [13.264, 5.895, 1.207], [12.141, 3.965, 5.878], [7.376, 9.071, 13.657], [2.068, 11.635, 7.846], [1.754, 1.002, 5.193], [12.408, 7.552, 12.165], [13.609, 2.263, 4.698], [12.818, 1.682, 0.951], [0.257, 12.992, 2.437], [9.557, 9.461, 10.199], [5.465, 4.888, 7.589]], "Sb": [[7.431, 11.784, 2.437], [9.634, 10.206, 12.807], [2.39, 0.691, 2.53], [10.365, 6.79, 10.657], [2.74, 8.268, 11.486], [8.949, 2.651, 10.215], [13.729, 0.516, 9.418], [12.071, 10.614, 9.972], [11.142, 13.109, 8.775], [10.726, 11.424, 1.386], [2.05, 7.845, 5.478], [4.779, 10.098, 10.341], [9.168, 7.591, 7.045], [6.572, 7.951, 9.815], [4.229, 6.891, 13.542], [1.284, 9.046, 7.968], [9.99, 7.94, 4.223], [3.712, 9.983, 2.666], [8.034, 4.941, 6.942], [12.412, 9.456, 7.364]], "Si": [[10.25, 0.102, 3.542], [6.033, 6.388, 11.762], [4.093, 4.386, 5.691], [7.408, 4.876, 4.375], [13.148, 3.376, 11.912], [9.536, 2.091, 4.46], [4.72, 6.977, 8.351], [5.169, 3.234, 9.332], [12.554, 0.171, 3.885], [5.593, 4.116, 11.486], [5.585, 10.573, 12.776]], "Te": [[4.122, 1.869, 5.765], [2.65, 6.203, 9.589], [9.074, 12.122, 4.783], [12.551, 12.418, 5.854], [6.975, 8.957, 2.359], [10.361, 2.072, 6.823], [0.596, 1.401, 12.704], [0.389, 5.597, 12.441], [12.651, 3.335, 9.445], [13.226, 11.947, 0.199], [5.054, 5.594, 3.698], [8.071, 6.499, 13.23], [4.619, 8.651, 6.485], [6.854, 1.417, 8.779], [1.038, 8.135, 1.124], [0.838, 3.14, 2.441], [12.754, 7.252, 4.35], [4.963, 12.262, 3.736], [7.157, 2.377, 3.864], [11.195, 7.605, 0.666], [2.965, 2.072, 9.663], [9.68, 0.193, 1.093], [7.782, 11.702, 9.158], [10.885, 3.982, 3.378], [11.747, 6.73, 8.1], [4.469, 12.473, 7.442], [3.674, 4.141, 13.138], [1.808, 12.154, 10.419], [7.454, 2.866, 12.652], [1.745, 5.117, 6.222], [11.266, 3.528, 13.587], [3.329, 10.947, 0.022], [6.397, 12.973, 13.01], [1.271, 10.986, 3.917], [10.315, 0.35, 11.342]]}}, "run_times": ["a learned potential's quench at 0.5 K/ps in LAMMPS, 4 melts to a run, 4 runs (400 atoms): 4,263 to 4,429 s each on 4 vCPUs (Intel Xeon).", "a learned potential's quench of 6 small cells in LAMMPS (81 atoms): 281 s on 4 vCPUs (AMD EPYC).", "r²SCAN-D3 relaxation, 6 runs (78 to 83 atoms): 95 to 276 s each on 16 vCPUs (AMD EPYC).", "r²SCAN-D3 single point, 6 runs (78 to 83 atoms): 9 to 15 s each on 16 vCPUs (AMD EPYC, Intel Xeon).", "HSE06 single point, 6 runs (78 to 83 atoms): 28 to 43 s each on 16 vCPUs (AMD EPYC, Intel Xeon)."]}